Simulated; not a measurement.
{"material": "amorphous Si₄₇La₃₆Sr₉Ti₈ oxide", "family": "silicate, aluminate and oxynitride glasses", "design": {"Al": 0, "Mg": 0, "Sr": 9, "La": 36, "Y": 0, "Sc": 0, "Ta": 0, "Ti": 8, "nitrogen": 0}, "nominal_atomic_percent": {"Si": 17.22, "La": 13.19, "Sr": 3.3, "Ti": 2.93, "O": 63.37}, "method": "One small cell of this glass, which a learned potential quenched from the melt. r²SCAN in the DFT code relaxed the atoms without spin, in a cell whose volume the potential had set, and HSE06 was run on the result. A gap lies between a cell's highest filled and lowest empty levels at Γ, so tail and defect states count. The formation energy is from the elements' crystals and O₂ and N₂ molecules, with no correction. The quench is many orders of magnitude faster than any real melt's, and the glass has no hydrogen or pores, so a deposited film may be denser or lighter. This composition may crystallise or unmix when it is really melted.", "check_against_measurements": "None of these values has been checked against measurements.", "atoms_in_the_cell": {"La": 12, "O": 52, "Si": 14, "Sr": 2, "Ti": 2}, "shows_crystalline_order": false, "formation_energy_ev_per_atom": -3.31, "r2scan_gap_ev": 4.048, "hse06_gap_ev": 5.4, "relaxation": {"converged": true, "steps": 7, "energy_change_ev": -0.155, "largest_force_left_ev_per_angstrom": 0.055}, "structure_from_the_learned_potential": {"cubic_cell_side_angstrom": 10.675, "positions_angstrom": {"La": [[3.873, 0.858, 9.954], [6.695, 1.931, 7.709], [8.624, 4.899, 3.018], [5.591, 9.848, 2.067], [6.556, 6.19, 7.424], [9.061, 8.316, 0.654], [0.994, 9.483, 4.626], [4.638, 9.803, 5.999], [4.479, 4.888, 4.024], [9.142, 4.382, 9.174], [3.569, 7.483, 9.783], [0.998, 3.613, 4.257]], "O": [[3.277, 4.67, 10.483], [1.369, 0.328, 0.137], [7.316, 4.115, 7.884], [8.199, 7.467, 2.822], [3.749, 0.624, 1.836], [3.011, 0.023, 4.427], [5.454, 9.669, 10.168], [2.858, 8.28, 5.798], [0.478, 0.425, 8.228], [10.521, 9.095, 9.676], [4.623, 6.008, 6.142], [9.845, 5.513, 4.927], [5.094, 3.034, 9.392], [5.265, 8.219, 8.022], [5.403, 0.684, 3.966], [9.479, 2.702, 4.238], [5.351, 2.953, 5.593], [7.94, 3.319, 1.164], [8.105, 7.5, 5.57], [1.537, 6.705, 0.837], [2.516, 6.388, 8.11], [1.842, 2.72, 0.974], [7.955, 10.265, 1.159], [6.205, 1.503, 1.042], [3.222, 2.67, 3.69], [9.138, 6.197, 7.503], [6.09, 8.585, 4.159], [1.365, 1.057, 2.807], [1.191, 1.932, 6.113], [9.545, 5.995, 0.54], [3.639, 8.172, 1.44], [10.018, 1.601, 1.157], [6.932, 10.179, 7.799], [2.89, 6.233, 3.107], [0.73, 4.564, 10.308], [10.622, 3.155, 8.13], [9.591, 10.618, 4.64], [4.477, 0.851, 7.593], [6.364, 3.101, 3.233], [0.26, 4.778, 2.306], [8.276, 1.632, 9.525], [7.418, 1.502, 5.212], [1.216, 8.379, 2.71], [5.432, 5.752, 9.568], [9.336, 1.404, 6.711], [6.682, 5.886, 4.128], [10.622, 7.894, 6.086], [2.366, 2.57, 9.14], [5.409, 4.173, 1.103], [2.5, 9.557, 9.128], [2.358, 4.899, 5.578], [7.607, 8.2, 9.356]], "Si": [[6.338, 9.125, 8.896], [1.038, 10.134, 9.447], [2.371, 7.408, 2.144], [6.054, 2.035, 4.489], [4.881, 4.396, 10.208], [2.055, 3.608, 10.294], [9.562, 6.679, 6.007], [0.917, 1.401, 1.273], [0.394, 5.551, 0.913], [6.403, 2.991, 1.584], [9.052, 1.382, 5.061], [3.045, 1.115, 3.219], [7.232, 7.44, 4.137], [0.157, 1.795, 7.34]], "Sr": [[9.218, 9.396, 7.52], [3.283, 2.958, 6.956]], "Ti": [[8.255, 1.314, 0.565], [2.867, 6.522, 6.388]]}}, "structure_relaxed_by_dft": {"cubic_cell_side_angstrom": 10.675, "positions_angstrom": {"La": [[3.899, 0.861, 9.941], [6.712, 1.91, 7.723], [8.637, 4.899, 2.975], [5.582, 9.864, 2.084], [6.538, 6.154, 7.446], [9.139, 8.371, 0.716], [0.953, 9.5, 4.638], [4.619, 9.738, 6.011], [4.463, 4.892, 3.951], [9.154, 4.41, 9.169], [3.583, 7.492, 9.769], [0.985, 3.627, 4.277]], "O": [[3.294, 4.658, 10.492], [1.354, 0.339, 0.13], [7.308, 4.095, 7.963], [8.202, 7.51, 2.809], [3.752, 0.638, 1.857], [3.002, 0.026, 4.45], [5.446, 9.647, 10.198], [2.791, 8.302, 5.875], [0.484, 0.406, 8.209], [10.569, 9.073, 9.676], [4.682, 6.138, 6.019], [9.803, 5.503, 4.924], [5.139, 3.011, 9.446], [5.285, 8.188, 8.07], [5.41, 0.683, 4.0], [9.468, 2.697, 4.23], [5.365, 2.988, 5.605], [7.908, 3.346, 1.135], [7.985, 7.428, 5.546], [1.539, 6.741, 0.82], [2.669, 6.285, 8.07], [1.869, 2.719, 0.958], [7.971, 10.282, 1.115], [6.232, 1.487, 1.046], [3.205, 2.66, 3.71], [9.073, 6.202, 7.491], [6.022, 8.542, 4.109], [1.354, 1.051, 2.798], [1.155, 1.94, 6.109], [9.563, 6.007, 0.561], [3.637, 8.216, 1.421], [10.03, 1.663, 1.162], [6.923, 10.154, 7.842], [2.906, 6.29, 3.088], [0.759, 4.581, 10.296], [10.6, 3.118, 8.161], [9.55, 10.623, 4.58], [4.498, 0.838, 7.614], [6.396, 3.07, 3.241], [0.308, 4.794, 2.303], [8.291, 1.603, 9.555], [7.41, 1.514, 5.249], [1.198, 8.414, 2.7], [5.466, 5.753, 9.655], [9.328, 1.376, 6.71], [6.652, 5.868, 3.953], [10.524, 7.895, 6.042], [2.39, 2.59, 9.11], [5.368, 4.149, 1.168], [2.532, 9.593, 9.114], [2.406, 4.897, 5.54], [7.63, 8.204, 9.431]], "Si": [[6.355, 9.1, 8.948], [1.057, 10.141, 9.439], [2.372, 7.465, 2.131], [6.059, 2.037, 4.511], [4.896, 4.381, 10.248], [2.067, 3.607, 10.274], [9.479, 6.676, 5.984], [0.922, 1.423, 1.267], [0.416, 5.56, 0.903], [6.393, 2.976, 1.595], [9.041, 1.375, 5.051], [3.023, 1.109, 3.233], [7.178, 7.423, 4.076], [0.133, 1.778, 7.344]], "Sr": [[9.202, 9.364, 7.585], [3.274, 2.899, 6.908]], "Ti": [[8.272, 1.34, 0.586], [2.914, 6.515, 6.353]]}}, "run_times": ["a learned potential's quench at 7 K/ps in LAMMPS, 4 melts to a run, 4 runs (398 to 401 atoms): 3,347 to 3,734 s each on 4 vCPUs (AMD EPYC).", "a learned potential's quench of 6 small cells in LAMMPS (79 atoms): 203 s on 4 vCPUs (AMD EPYC).", "r²SCAN relaxation, 6 runs (77 to 82 atoms): 33 to 151 s each on 16 vCPUs (AMD EPYC, Intel Xeon).", "r²SCAN single point, 6 runs (77 to 82 atoms): 8 to 11 s each on 16 vCPUs (AMD EPYC, Intel Xeon).", "HSE06 single point, 6 runs (77 to 82 atoms): 24 to 38 s each on 16 vCPUs (AMD EPYC, Intel Xeon)."]}